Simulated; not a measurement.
{"material": "Fm-3m Pb(100) on I-42m Zr₃GeO₈(001)", "family": "metals on semiconductors and insulators", "design": {"substrate": "Zr3GeO8", "film": "Pb", "fit": 1}, "method": "One abrupt interface between two stoichiometric slabs in vacuum, at 0 K, with the film strained to the substrate. Indices are on the axes of each space group's standard setting. Each crystal was relaxed beforehand in r²SCAN+rVV10 in VASP. The learned potential PET-MAD ranked its faces and endings, and with D3 chose the arrangement, and but for magnetic metals and some other magnets set the film's thinning and inner displacements and each slab's far face, which DFT holds as they are. r²SCAN+rVV10 in our DFT code (PAW, 480 eV, dipole correction) relaxed up to 6 Å on each side of the interface, and the same atoms of each slab alone, for up to three pairs of endings. The values are those of the pair with the highest work of separation less the cost of its two cuts, which is the potential's less what the bare slabs gain in DFT. Band edges are those of the unstrained bulk crystals in HSE06, plus any spin–orbit shift from r²SCAN in VASP, lined up by the atoms' potentials in each slab's middle, and followed to the interface along any field there.", "check_against_measurements": {"summary": "The barriers were compared with published measurements on 249 pairs, whatever face was measured and with a pair's two barriers related by its measured gap, and were 0.45 eV off for electrons and 0.53 for holes (root mean square), with the largest misses on wide gaps. Their differences between two substrates under one metal beat predicting none, though for electrons only narrowly without the gaps of over 5 eV, but those between two metals on one substrate didn't: they were 0.44 eV off against 0.38, though 70% of those measured at 0.2 eV or more had the right sign. The works were compared with those of 62 pairs, mostly from liquid drops on ceramics or glass and then raised by 28% (the median by which the solid metals' calculated surface energies exceed their liquids' measured surface tensions), and were 0.76 J/m² too high on average, most of all on nitrides, SiC and diamond, and their differences were worse than predicting none (1.04 against 0.54 J/m²). The dipole is unchecked. Where two metals' barriers were calculated to differ by 0.65 eV or more, the measured difference was typically a third of that, so a ranking of metals is the calculation's, and may not hold in real contacts. The 25 electron barriers that were calculated at 0.6 eV or less, with 1.5 eV or more for holes, were 0.5 eV too low on average. About a fifth of the library was added after this comparison: most of its magnets, ordered alloys and semimetals, every crystal of over 24 atoms, and those with Pr, Nd or a noble gas. Eleven electron barriers with those metals, seven of them Cr's, were then 0.77 eV off, or 0.43 without Cr on BN, which was 2.2 eV too low. Three more were stopped unfinished.", "properties": {"electron barrier": {"bar": "missed, with an error in a change of substrate of 0.63 eV, against a bar of 0.40 and 1.31 for predicting no change", "least_change_taken_as_resolved": "0.65 eV"}, "hole barrier": {"bar": "missed, with an error in a change of substrate of 0.80 eV, against a bar of 0.40 and 1.71 for predicting no change", "least_change_taken_as_resolved": "0.8 eV"}}, "failed": {"a barrier's change between two metals on one substrate": "an error of 0.44 eV, against a bar of 0.40 and 0.38 for predicting no change", "work of separation": "an error in a change of 1.04 J/m², against a bar of 0.45 and 0.54 for predicting no change"}}, "known_limit": "Against measurements of liquid metals on crystals with a gap, this method's works of separation did worse than predicting no change. They are those of ideal, clean faces, and can be many times the measured ones, above all on diamond, SiC and nitrides. Our DFT code often warns that a k-mesh, which is shifted off Γ, lacks the crystal's symmetry. For 107 bulk crystals with that warning, the HSE06 gaps were within 0.1 eV of VASP's. Its effect on the slabs is untested.", "warnings": ["Nothing tests how far the two crystals would react in time, or whether this interface could be grown. Other faces, endings or oxygen contents can give very different values."], "substrate": {"formula": "Zr3GeO8", "space_group": "I-42m", "lattice_lengths_A": [5.009, 5.009, 10.454], "face": "(001)", "cells_in_the_ending": 1, "outer_planes_before_relaxing": "O₂, ZrGe at 0.9 Å, O₂ at 1.9 Å, O₂ at 2.6 Å", "on_the_relaxed_bare_face": "each element's outermost atom lies at a depth of 0.0 Å for O, 0.7 Å for Ge and 0.9 Å for Zr", "hse06_gap_eV": 5.72, "r2scan_rvv10_gap_without_spin_orbit_coupling_eV": 4.58, "spin_orbit_coupling_included": true, "bare_ionisation_energy_eV": 8.65, "bare_electron_affinity_eV": 2.94}, "film": {"formula": "Pb", "space_group": "Fm-3m", "lattice_lengths_A": [4.963, 4.963, 4.963], "face": "(100)", "cells_in_the_ending": 1, "outer_planes_before_relaxing": "Pb, Pb at 2.5 Å", "note": "The lattice lengths are the unstrained crystal's, and the bare levels the strained film's.", "bare_work_function_eV": 3.84}, "fit": "2 cells of Pb(100) on 1 of Zr₃GeO₈(001), with [010] along [100], in 25.1 Å² and 58 atoms; the film is strained by +0.9% and +0.9% in the plane and −1.6% along its normal", "values": {"electron_barrier_eV": 0.84, "hole_barrier_eV": 4.88, "work_of_separation_J_per_m2": 0.39, "shortest_distance_across_A": 2.77, "interface_dipole_eV": 0.06}, "standard_errors": {}, "definitions": {"electron_barrier_eV": "The substrate's conduction edge less the Fermi level.", "hole_barrier_eV": "The Fermi level less the substrate's valence edge.", "work_of_separation_J_per_m2": "The energy to part the interface into two relaxed slabs, with the film still strained.", "shortest_distance_across_A": "The shortest distance between an atom of the substrate and one of the film.", "interface_dipole_eV": "How far joining raises the film's levels against the substrate's, from where a common vacuum level puts them."}, "search": ["the learned potential PET-MAD, with D3's dispersion, relaxed 32 placings of 2 pairs of endings, and has a work of separation of 0.69 J/m² for this one", "Zr₃GeO₈ ends, before relaxing and in one cell of its face, in O₂, ZrGe at 0.9 Å, O₂ at 1.9 Å, O₂ at 2.6 Å"], "other_endings": ["in the same DFT with Zr₃GeO₈ ending in O₂, Zr₂ at 1.0 Å, O₂ at 1.9 Å, O₂ at 2.6 Å, which ranks 0.06 J/m² behind: electron barrier 0.61 eV, hole barrier 5.11 eV, dipole +0.13 eV and work of separation 0.33 J/m², with a bare ionisation energy of 8.82 eV for Zr₃GeO₈ and Pb–O nearest across (its joined cell's furthest atom, of O, moved 0.26 Å)"], "bonding": "shortest distance across 2.77 Å (Pb–O, the film's atom first); contacts within 1.17 times their covalent radii and 0.7 Å of both atoms' shortest: none", "structure": {"cell_A": [[5.009, 0.0, 0.0], [0.0, 5.009, 0.0], [0.0, 0.0, 46.08]], "symbols": "O O Zr Zr O O O O Zr Ge O O O O Zr Zr O O O O Zr Ge O O O O Zr Zr O O O O Zr Ge O O O O Zr Zr O O O O Zr Ge O O Pb Pb Pb Pb Pb Pb Pb Pb Pb Pb", "substrate_atoms": 48, "positions_from_the_learned_potential_A": [[1.16, 1.18, 6.76], [3.84, 3.85, 6.76], [5.0, 2.51, 7.71], [2.5, 0.01, 7.71], [3.5, 1.51, 8.61], [1.5, 3.51, 8.6], [1.07, 1.08, 9.43], [3.94, 3.93, 9.43], [2.5, 2.51, 10.32], [5.01, 0.0, 10.34], [1.08, 3.93, 11.26], [3.93, 1.08, 11.25], [3.49, 3.49, 12.0], [1.52, 1.52, 12.0], [2.5, 0.0, 12.95], [0.0, 2.5, 12.95], [0.99, 4.02, 13.9], [4.02, 0.99, 13.9], [3.57, 3.57, 14.63], [1.44, 1.44, 14.63], [0.0, 0.0, 15.56], [2.5, 2.5, 15.56], [3.57, 1.44, 16.5], [1.44, 3.57, 16.5], [0.99, 0.99, 17.23], [4.02, 4.02, 17.23], [0.0, 2.5, 18.18], [2.5, 0.0, 18.18], [3.49, 1.52, 19.13], [1.52, 3.49, 19.13], [1.07, 1.07, 19.85], [3.94, 3.94, 19.85], [2.5, 2.5, 20.79], [0.0, 0.0, 20.79], [1.07, 3.94, 21.75], [3.95, 1.06, 21.76], [3.48, 3.48, 22.51], [1.52, 1.54, 22.51], [2.49, 5.0, 23.39], [0.01, 2.52, 23.39], [0.89, 4.12, 24.34], [3.92, 1.08, 24.36], [3.46, 3.72, 25.28], [1.28, 1.55, 25.28], [4.9, 0.1, 25.96], [2.39, 2.62, 26.18], [3.53, 1.48, 26.96], [1.25, 3.76, 26.96], [3.57, 1.32, 39.32], [3.56, 3.83, 36.99], [3.56, 1.32, 34.47], [3.55, 3.81, 32.05], [3.64, 1.26, 29.54], [1.06, 3.83, 39.32], [1.06, 1.32, 36.99], [1.06, 3.83, 34.47], [1.06, 1.33, 32.06], [0.99, 3.92, 29.55]], "relaxed_positions_A": [[1.16, 1.18, 6.76], [3.84, 3.85, 6.76], [5.0, 2.51, 7.71], [2.5, 0.01, 7.71], [3.5, 1.51, 8.61], [1.5, 3.51, 8.6], [1.07, 1.08, 9.43], [3.94, 3.93, 9.43], [2.5, 2.51, 10.32], [5.01, 0.0, 10.34], [1.08, 3.93, 11.26], [3.93, 1.08, 11.25], [3.49, 3.49, 12.0], [1.52, 1.52, 12.0], [2.5, 0.0, 12.95], [0.0, 2.5, 12.95], [0.99, 4.02, 13.9], [4.02, 0.99, 13.9], [3.57, 3.57, 14.63], [1.44, 1.44, 14.63], [0.0, 0.0, 15.56], [2.5, 2.5, 15.56], [3.57, 1.44, 16.5], [1.44, 3.57, 16.5], [0.99, 0.99, 17.23], [4.02, 4.02, 17.23], [0.0, 2.5, 18.18], [2.5, 0.0, 18.18], [3.49, 1.52, 19.13], [1.52, 3.49, 19.13], [1.07, 1.07, 19.85], [3.94, 3.94, 19.85], [2.5, 2.5, 20.79], [0.0, 0.0, 20.79], [1.07, 3.94, 21.71], [3.94, 1.07, 21.71], [3.48, 3.49, 22.48], [1.52, 1.53, 22.48], [2.49, 5.0, 23.41], [0.01, 2.52, 23.41], [0.89, 4.12, 24.29], [3.95, 1.06, 24.32], [3.49, 3.71, 25.22], [1.31, 1.53, 25.22], [4.92, 0.1, 25.98], [2.41, 2.61, 26.16], [3.56, 1.47, 26.89], [1.27, 3.76, 26.9], [3.56, 1.31, 39.41], [3.55, 3.82, 37.08], [3.55, 1.32, 34.56], [3.56, 3.83, 32.03], [3.61, 1.26, 29.66], [1.05, 3.82, 39.41], [1.05, 1.31, 37.08], [1.05, 3.82, 34.56], [1.01, 1.28, 32.03], [0.99, 3.87, 29.66]], "largest_force_eV_per_A": 0.044}, "run_times": ["structure search with the learned potential PET-MAD and D3 (58 atoms): 197 s on 16 vCPUs (AMD EPYC).", "r²SCAN+rVV10 potentials and edges of a bulk crystal in our DFT code (12 atoms): 9 s on 16 vCPUs (Intel Xeon).", "HSE06 band edges of a bulk crystal in our DFT code (12 atoms): 13 s on 16 vCPUs (AMD EPYC).", "r²SCAN+rVV10 relaxation of a slab in our DFT code, 5 runs (10 to 58 atoms): 17 to 124 s each on 16 vCPUs (AMD EPYC).", "r²SCAN+rVV10 single point of a slab in our DFT code, 5 runs (10 to 58 atoms): 8 to 88 s each on 16 vCPUs (AMD EPYC)."]}